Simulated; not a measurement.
{"property": "nucleation of a metal on a surface: a small cluster, flat against heaped", "metal": "Sb", "atoms": 4, "substrate": "Al(111)", "series": ["Sb clusters on Al(111), by the number of atoms", "Clusters of 4 atoms on Al(111), by the metal", "Clusters of 4 Sb atoms, by the substrate"], "slab": "The slab was cut from the bulk crystal, and its lowest 32 atoms are held. Its cell has 64 atoms.", "method": "Plane-wave PAW DFT, with a dipole correction, a 3×3 k-mesh and 0.15 eV of Gaussian smearing, from which the energies are extrapolated to none. r²SCAN+rVV10 (cutoff 450 eV) chose the structures. RPBE (420 eV) and PBEsol (420 eV) relaxed those again wherever they give a value, with no wider search. Each of these has its own lattice constant. In the DFT code each final energy had a search for lower electronic states with collinear spins, which doesn't try every magnetic order. There is no spin–orbit, zero-point or thermal term, and no vibrations were calculated. The free atom is in each method's lowest state, which needn't be the real atom's.", "search": "The learned potentials PET-MAD-S v1.6.0 and PET-OMat-S v1.0.0 (with D3) relaxed 200 random, grown and altered starts, and any that split or came within 4.3 Å of its periodic image was dropped. r²SCAN+rVV10 at 450 eV on a 2×2 k-mesh shifted off Γ began to relax 13 of their low structures, and went on with 6, of which 3 had the full settings. A potential also chose some of the relaxations' steps, but every structure here ends on DFT's own forces (at most 0.06 eV/Å, or 0.08 in the other relaxed methods).", "definitions": "A cluster is heaped if an atom sits on top of others, or stands over 1.2 Å above one and clearly further from the slab, so an upright one counts. Any other is called flat, and can be tilted, puckered or even three-dimensional. Either may be a saddle. One under which a bond of the slab has parted counts apart, as reacted. Reactions, alloying and defects weren't searched for. But for their difference, the energies are of the lower of flat and heaped, and a positive binding is a gain.", "known_errors": "This method missed our own marks against measurements. In r²SCAN+rVV10, dimers' binding on metals had a median error of 47% (0.09 eV; always guessing the measured median gives 34%), too strong in 6 of 14, with the right sign in 10 of 11 changes over 0.1 eV. Lone atoms' binding, nearly all on metals, had a median error of 26% (0.53 eV; always guessing the measured median gives 15%), too strong in 21 of 26, with the right sign in 48 of 62 changes over 0.1 eV. Whether the flat cluster of six is the lower gave the observed wetting in 50 of 59 pairs, and wrongly said 'wets' in 9 and 'does not wet' in 0, while guessing that metals alone are wetted gets 50. No nitride, silica or passivated face was among these. A search of twice the effort from another seed, on 25 random pairs of this sort, ended over 0.1 eV lower for 8 of 129 structures and as much higher for 1 (by at most 1.2 eV, or 11% of that one's binding against free atoms). It found 6 forms that the first hadn't, and missed 3. With a denser mesh (and a metal one layer thicker) or a wider sheet, the binding per atom of 12 clusters of four against free atoms moved by at most 0.09 eV (2%). Heaped less flat moved by at most 0.11 eV (10% of its mean size), but for one case whose new search missed the lowest heap, by 2.0 eV.", "energies_eV": {"heaped less flat, for the whole cluster (positive if flat is lower)": {"r²SCAN+rVV10": 0.58, "RPBE": 0.57, "PBEsol": 0.63}, "binding per atom, against lone adatoms": {"r²SCAN+rVV10": -0.22, "RPBE": -0.23, "PBEsol": -0.16}, "binding of the last atom, against a lone adatom": {"r²SCAN+rVV10": -0.35, "RPBE": -0.36, "PBEsol": -0.29}, "binding per atom, against free atoms": {"r²SCAN+rVV10": 3.05, "RPBE": 2.62, "PBEsol": 3.4}, "binding against two clusters, of 2 and 2 atoms": {"r²SCAN+rVV10": -0.22, "RPBE": -0.2, "PBEsol": -0.15}}, "agreement_on_the_sign": {"heaped less flat, for the whole cluster (positive if flat is lower)": "all 3 methods agree", "binding per atom, against lone adatoms": "all 3 methods agree"}, "structures_in_r²SCAN+rVV10": {"surface_cell_ang": [[11.28, 0.0], [5.64, 9.77]], "flat": {"shape": "planar", "raised_atoms": 0, "distances_between_neighbours_ang": [3.06, 3.07, 3.07], "each_atom's_nearest_in_the_slab_ang": ["Al 2.68", "Al 2.73, Al 2.73, Al 2.88", "Al 2.73, Al 2.73, Al 2.87", "Al 2.72, Al 2.73, Al 2.88"], "heights_over_the_clean_slab's_highest_atom_but_H_ang": [2.57, 2.24, 2.23, 2.23], "largest_move_of_a_slab_atom_but_H_ang": 0.11, "atoms'_Hirshfeld_moments_muB": [0.0, 0.0, 0.0, 0.0], "moment_of_the_cell_muB": 0.0, "work_function_eV": 4.48, "binding_within_the_cluster_lifted_off_and_frozen_eV": 3.92, "binding_of_that_frozen_cluster_to_the_slab_eV": 8.28, "distance_to_its_periodic_image_ang": 6.0, "atoms_from_its_middle_ang": ["Sb 0.00 0.00 0.26", "Sb -2.64 -1.52 -0.08", "Sb 0.00 3.05 -0.09", "Sb 2.64 -1.53 -0.09"], "nearest_slab_atoms_ang": ["Al 0.01 0.00 -2.42", "Al 1.37 -2.51 -2.29", "Al -1.49 2.44 -2.29", "Al -1.37 -2.51 -2.29", "Al -2.86 0.07 -2.29", "Al 1.50 2.45 -2.29", "Al 2.87 0.07 -2.29", "Al 0.00 4.93 -2.27", "Al 4.27 -2.46 -2.27", "Al -4.26 -2.46 -2.27"]}, "heaped": {"shape": "three-dimensional", "raised_atoms": 1, "distances_between_neighbours_ang": [2.89, 2.89, 2.9], "each_atom's_nearest_in_the_slab_ang": ["Al 2.74, Al 2.76, Al 2.98", "Al 2.74, Al 2.77, Al 2.96", "Al 3.93", "Al 2.74, Al 2.77, Al 2.97"], "heights_over_the_clean_slab's_highest_atom_but_H_ang": [2.29, 2.29, 3.55, 2.3], "largest_move_of_a_slab_atom_but_H_ang": 0.14, "atoms'_Hirshfeld_moments_muB": [0.0, 0.0, 0.0, 0.0], "moment_of_the_cell_muB": 0.0, "work_function_eV": 4.42, "binding_within_the_cluster_lifted_off_and_frozen_eV": 4.95, "binding_of_that_frozen_cluster_to_the_slab_eV": 6.67, "distance_to_its_periodic_image_ang": 7.5, "atoms_from_its_middle_ang": ["Sb 1.17 2.32 -0.32", "Sb 1.44 -2.18 -0.32", "Sb 0.00 0.00 0.95", "Sb -2.61 -0.14 -0.31"], "nearest_slab_atoms_ang": ["Al -2.80 -1.72 -2.53", "Al -0.09 3.32 -2.54", "Al 2.91 -1.55 -2.54", "Al 1.44 0.84 -2.63", "Al -1.43 0.83 -2.62", "Al 0.01 -1.63 -2.63", "Al 1.40 -4.08 -2.58", "Al -4.24 0.85 -2.59", "Al 2.85 3.27 -2.59"]}}, "lone_adatom": {"binding_against_the_free_atom_eV": {"r²SCAN+rVV10": 3.26, "RPBE": 2.84, "PBEsol": 3.56}, "in_r²SCAN+rVV10": {"each_atom's_nearest_in_the_slab_ang": ["Al 2.68, Al 2.69, Al 2.69"], "heights_over_the_clean_slab's_highest_atom_but_H_ang": [2.11], "largest_move_of_a_slab_atom_but_H_ang": 0.13, "atoms'_Hirshfeld_moments_muB": [0.0], "moment_of_the_cell_muB": 0.0, "work_function_eV": 4.32}}, "free_atom's_unpaired_electrons": {"r²SCAN+rVV10": 3.0, "RPBE": 3.0, "PBEsol": 3.0}, "clean_slab_in_r²SCAN+rVV10": {"work_function_eV": 4.14}, "other_runs": "Those of the lone adatom, the clean slab and the other references are in this pair's record of two atoms, and each smaller cluster's in its own.", "run_times": ["search for a cluster's structures on the learned potential PET-MAD-S v1.6.0 (68 atoms): 665 s on 8 vCPUs (AMD EPYC).", "search for a cluster's structures on the learned potential PET-OMat-S v1.0.0 (68 atoms): 256 s on 8 vCPUs (AMD EPYC).", "r²SCAN+rVV10 points of a first look at a cluster (first steps chosen on PET-MAD-S v1.6.0, corrected to them), in the DFT code, 8 runs (68 atoms): 16 to 26 s each on one H100.", "r²SCAN+rVV10 points of a first look at a cluster (first steps chosen on PET-OMat-S v1.0.0, corrected to them), in the DFT code, 5 runs (68 atoms): 15 to 22 s each on one H100.", "r²SCAN+rVV10 points that relax a cluster (first steps chosen on PET-MAD-S v1.6.0, corrected to them), in the DFT code, 2 runs (68 atoms): 20 to 26 s each on one H100.", "r²SCAN+rVV10 points that relax a cluster, with the search for lower states (first steps chosen on PET-MAD-S v1.6.0, corrected to them), in the DFT code, 2 runs (68 atoms): 25 to 30 s each on one H100.", "r²SCAN+rVV10 points that relax a cluster, with the search for lower states (first steps chosen on PET-OMat-S v1.0.0, corrected to them), in the DFT code (68 atoms): 20 s on one H100.", "RPBE points that relax a cluster, with the search for lower states (first steps chosen on PET-MAD-S v1.6.0, corrected to them), in the DFT code, 2 runs (68 atoms): 25 to 41 s each on one H100.", "PBEsol points that relax a cluster, with the search for lower states (first steps chosen on PET-MAD-S v1.6.0, corrected to them), in the DFT code, 2 runs (68 atoms): 20 to 30 s each on one H100.", "r²SCAN+rVV10 single points of a cluster lifted off its slab, with the search for lower states, in the DFT code, 2 runs (4 atoms): 10 to 13 s each on one H100."]}